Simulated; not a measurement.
{"series": "Paramagnetic W on a cation's site, where that cation's formal charge and the defect's charge add to +4, with S = 1", "what_changes": "the host or the site, and with them perhaps the atom that holds the spin", "about": "These values are gathered from the members' own records, and the series may have further members that aren't given here. A pair of members is compared in the methods that have both. The methods disagree on it if two put it in opposite orders, each by more than any stated margin, and it's otherwise too close to tell if one is within that margin. Signs are counted likewise. A percentage is null where the mean size is within the margin. Agreement between methods doesn't show that they're right.", "quantities": [{"quantity": "the isotropic hyperfine coupling of ¹⁸³W, in MHz", "methods_and_checks": ["These are calculated by DFT in VASP, in HSE06, a dielectric-dependent PBE0, r²SCAN and PBEsol, all at HSE06's static structure, with no spin–orbit coupling. Even in the hybrids, a small isotropic part can be off by tens of per cent or more for that reason, as each record's tests on radicals show. Each cell has one k-point. For the same spin density a coupling goes as 1/S. Against measured couplings, HSE06's median error in size was 7% for nuclei other than transition-metal guests' own, which passed our check, and 39% for those, which missed it: d³ and d⁵ ions were too small, and the d⁷ and d⁸ ions of Co, Ni and Cu too large."], "members": [{"member": "W_Al(+1) in wurtzite AlN", "note": "the PAW file's error in its metal's a is large", "HSE06": -131.0, "DD-PBE0": -152.0, "PBEsol": -83.4}, {"member": "W_Ga(+1) in crystalline InGaZnO₄, with Ga and Zn ordered in rows", "note": "the PAW file's error in its metal's a is large", "HSE06": -158.0, "DD-PBE0": -183.0, "PBEsol": -60.8}, {"member": "W_Ga(+1) in wurtzite GaN", "note": "the PAW file's error in its metal's a is large", "HSE06": -121.0, "DD-PBE0": -134.0, "PBEsol": -76.7}, {"member": "W_Ga(+1) in zinc-blende GaAs", "note": "the PAW file's error in its metal's a is large", "HSE06": -50.2, "DD-PBE0": -55.0, "PBEsol": -24.7}, {"member": "W_Ga(+1) in zinc-blende GaP", "note": "the PAW file's error in its metal's a is large", "HSE06": -55.5, "DD-PBE0": -62.0, "PBEsol": -31.5}, {"member": "W_Ga(+1) in β-Ga₂O₃", "note": "on site 2 of Ga's 2 kinds (6 O at a mean 2.00 Å in the crystal); the PAW file's error in its metal's a is large", "HSE06": -152.0, "DD-PBE0": -183.0, "PBEsol": -82.8}, {"member": "W_Ge(0) in rutile GeO₂", "note": "the PAW file's error in its metal's a is large", "HSE06": -138.0, "DD-PBE0": -164.0, "PBEsol": -64.3}, {"member": "W_Hf(0) in Hf₀.₅Zr₀.₅O₂ in hafnia's polar orthorhombic form, with Hf and Zr in alternate (001) planes", "note": "a small coupling of Zr is rough; the PAW file's error in its metal's a is large", "HSE06": -182.0, "DD-PBE0": -196.0, "PBEsol": -112.0}, {"member": "W_Hf(0) in monoclinic HfO₂", "note": "the PAW file's error in its metal's a is large", "HSE06": -179.0, "DD-PBE0": -197.0, "PBEsol": -109.0}, {"member": "W_Hf(0) in polar orthorhombic HfO₂", "note": "its own record has a further note; the PAW file's error in its metal's a is large", "HSE06": -184.0, "DD-PBE0": -200.0, "PBEsol": -115.0}, {"member": "W_In(+1) in crystalline InGaZnO₄, with Ga and Zn ordered in rows", "note": "on site 1 of In's 2 kinds (6 O at a mean 2.19 Å in the crystal); its one k-point may be rough; the PAW file's error in its metal's a is large. In PBEsol this coupling differs between the one k-point and a mesh by 36% of the larger.", "HSE06": -110.0, "DD-PBE0": -136.0, "PBEsol": -21.6}, {"member": "W_In(+1) in zinc-blende InP", "note": "the PAW file's error in its metal's a is large", "HSE06": -55.7, "DD-PBE0": -60.9, "PBEsol": -30.5}, {"member": "W_Ti(0) in rutile TiO₂", "note": "the PAW file's error in its metal's a is large", "HSE06": -47.8, "DD-PBE0": -40.0, "PBEsol": -4.92}, {"member": "W_Zr(0) in monoclinic ZrO₂", "note": "a small coupling of Zr is rough; the PAW file's error in its metal's a is large", "HSE06": -177.0, "DD-PBE0": -191.0, "PBEsol": -104.0}], "agreement": {"margin": 1.0, "all methods": {"on_each_member's_sign": {"agree": 14, "disagree": 0}, "on_each_pair's_order": {"agree": 78, "disagree": 10, "too_close_to_tell": 3}}, "DD-PBE0 against HSE06": {"on_each_member's_sign": {"agree": 14, "disagree": 0}, "on_each_pair's_order": {"agree": 87, "disagree": 1, "too_close_to_tell": 3}, "mean_difference": -15.2, "mean_absolute_difference_as_percent_of_the_mean_size": 13.1, "mean_absolute_difference_in_changes_between_members_as_percent_of_their_mean_size": 20.1}, "PBEsol against HSE06": {"on_each_member's_sign": {"agree": 14, "disagree": 0}, "on_each_pair's_order": {"agree": 80, "disagree": 9, "too_close_to_tell": 2}, "mean_difference": 58.6, "mean_absolute_difference_as_percent_of_the_mean_size": 47.1, "mean_absolute_difference_in_changes_between_members_as_percent_of_their_mean_size": 45.1}}}, {"quantity": "the net spin in the space that is nearer to the guest than to any other atom, in electrons", "methods_and_checks": ["These are calculated by DFT in VASP, in HSE06, a dielectric-dependent PBE0, r²SCAN and PBEsol, all at HSE06's static structure, with no spin–orbit coupling. Even in the hybrids, a small isotropic part can be off by tens of per cent or more for that reason, as each record's tests on radicals show. Each cell has one k-point. For the same spin density a coupling goes as 1/S. Against measured couplings, HSE06's median error in size was 7% for nuclei other than transition-metal guests' own, which passed our check, and 39% for those, which missed it: d³ and d⁵ ions were too small, and the d⁷ and d⁸ ions of Co, Ni and Cu too large."], "members": [{"member": "W_Al(+1) in wurtzite AlN", "note": "the PAW file's error in its metal's a is large", "HSE06": 1.452, "DD-PBE0": 1.446, "r²SCAN": 1.416, "PBEsol": 1.323}, {"member": "W_Ga(+1) in crystalline InGaZnO₄, with Ga and Zn ordered in rows", "note": "the PAW file's error in its metal's a is large", "HSE06": 1.485, "DD-PBE0": 1.483, "r²SCAN": 1.409, "PBEsol": 1.101}, {"member": "W_Ga(+1) in wurtzite GaN", "note": "the PAW file's error in its metal's a is large", "HSE06": 1.455, "DD-PBE0": 1.431, "r²SCAN": 1.41, "PBEsol": 1.331}, {"member": "W_Ga(+1) in zinc-blende GaAs", "note": "the PAW file's error in its metal's a is large", "HSE06": 1.669, "DD-PBE0": 1.531, "r²SCAN": 1.57, "PBEsol": 1.413}, {"member": "W_Ga(+1) in zinc-blende GaP", "note": "the PAW file's error in its metal's a is large", "HSE06": 1.503, "DD-PBE0": 1.393, "r²SCAN": 1.407, "PBEsol": 1.26}, {"member": "W_Ga(+1) in β-Ga₂O₃", "note": "on site 2 of Ga's 2 kinds (6 O at a mean 2.00 Å in the crystal); the PAW file's error in its metal's a is large", "HSE06": 1.524, "DD-PBE0": 1.526, "r²SCAN": 1.493, "PBEsol": 1.403}, {"member": "W_Ge(0) in rutile GeO₂", "note": "the PAW file's error in its metal's a is large", "HSE06": 1.447, "DD-PBE0": 1.445, "r²SCAN": 1.408, "PBEsol": 1.226}, {"member": "W_Hf(0) in Hf₀.₅Zr₀.₅O₂ in hafnia's polar orthorhombic form, with Hf and Zr in alternate (001) planes", "note": "a small coupling of Zr is rough; the PAW file's error in its metal's a is large", "HSE06": 1.521, "DD-PBE0": 1.503, "r²SCAN": 1.473, "PBEsol": 1.377}, {"member": "W_Hf(0) in monoclinic HfO₂", "note": "the PAW file's error in its metal's a is large", "HSE06": 1.519, "DD-PBE0": 1.507, "r²SCAN": 1.474, "PBEsol": 1.381}, {"member": "W_Hf(0) in polar orthorhombic HfO₂", "note": "its own record has a further note; the PAW file's error in its metal's a is large", "HSE06": 1.532, "DD-PBE0": 1.518, "r²SCAN": 1.49, "PBEsol": 1.405}, {"member": "W_In(+1) in crystalline InGaZnO₄, with Ga and Zn ordered in rows", "note": "on site 1 of In's 2 kinds (6 O at a mean 2.19 Å in the crystal); its one k-point may be rough; the PAW file's error in its metal's a is large", "HSE06": 1.537, "DD-PBE0": 1.534, "r²SCAN": 1.49, "PBEsol": 1.325}, {"member": "W_In(+1) in zinc-blende InP", "note": "the PAW file's error in its metal's a is large", "HSE06": 1.48, "DD-PBE0": 1.36, "r²SCAN": 1.38, "PBEsol": 1.224}, {"member": "W_Ti(0) in rutile TiO₂", "note": "the PAW file's error in its metal's a is large", "HSE06": 0.67, "DD-PBE0": 0.591, "r²SCAN": 0.558, "PBEsol": 0.41}, {"member": "W_Zr(0) in monoclinic ZrO₂", "note": "a small coupling of Zr is rough; the PAW file's error in its metal's a is large", "HSE06": 1.51, "DD-PBE0": 1.491, "r²SCAN": 1.455, "PBEsol": 1.345}], "agreement": {"margin": 0.02, "all methods": {"on_each_member's_sign": {"agree": 14, "disagree": 0}, "on_each_pair's_order": {"agree": 52, "disagree": 13, "too_close_to_tell": 26}}, "DD-PBE0 against HSE06": {"on_each_member's_sign": {"agree": 14, "disagree": 0}, "on_each_pair's_order": {"agree": 59, "disagree": 6, "too_close_to_tell": 26}, "mean_difference": -0.0389, "mean_absolute_difference_as_percent_of_the_mean_size": 2.7, "mean_absolute_difference_in_changes_between_members_as_percent_of_their_mean_size": 30.6}, "r²SCAN against HSE06": {"on_each_member's_sign": {"agree": 14, "disagree": 0}, "on_each_pair's_order": {"agree": 61, "disagree": 3, "too_close_to_tell": 27}, "mean_difference": -0.0622, "mean_absolute_difference_as_percent_of_the_mean_size": 4.3, "mean_absolute_difference_in_changes_between_members_as_percent_of_their_mean_size": 18.5}, "PBEsol against HSE06": {"on_each_member's_sign": {"agree": 14, "disagree": 0}, "on_each_pair's_order": {"agree": 56, "disagree": 7, "too_close_to_tell": 28}, "mean_difference": -0.199, "mean_absolute_difference_as_percent_of_the_mean_size": 13.7, "mean_absolute_difference_in_changes_between_members_as_percent_of_their_mean_size": 50.1}}}]}